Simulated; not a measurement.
{"formula": "YOAt", "space_group": "P4/nmm", "property": "band gap", "method": {"name": "HSE06, without phonons or spin–orbit coupling, but for the values that name the coupling", "program": "dft", "known_error": "We have no test against measurement on compounds of Po or At, and in our tests on 56 of Tl, Pb or Bi, HSE06 without spin–orbit coupling missed the measured gap by 0.5 eV on average, and was usually too wide."}, "notes": ["HSE06's band edges were sought on its k-mesh, at points where the ground state's bands lie at or near their edges, and where its own levels pointed to a narrower gap. So a place that symmetry doesn't fix is usually taken from those bands, and is only rough.", "The change that spin–orbit coupling makes to the gap is from HSE06 made self-consistent with it.", "In our tests on 16 gaps under 4 eV, HSE06 with the coupling was 0.2 eV narrower than measured on average, and it can be 1 eV narrower in an ionic crystal.", "Coordinates of k are in the reciprocal axes of the conventional cell.", "The remaining notes are on the crystal's structure and ground state.", "Nearly all the compounds of At from which the hull is built are copies of like elements' compounds, so a missing competing phase is likelier than usual.", "Spin–orbit coupling, left out unless a result names it, is strong in At. In our r²SCAN tests it raised four astatides' formation energies by 0.2 eV per At atom, lowered KAtF₄'s by as much, and narrowed the astatides' gaps by up to 0.9 eV."], "structure": {"origin_choice": 2, "cell": {"a": 3.963, "c": 9.478}, "sites": [["Y", "2c", 0.25, 0.25, 0.1122], ["O", "2a", 0.75, 0.25, 0], ["At", "2c", 0.25, 0.25, 0.6761]], "relaxed_in": "r²SCAN+rVV10", "starting_structure": "a guess, made by putting other elements into another crystal's structure, with its cell estimated from like compounds, by learned potentials and a fit to DFT's volumes"}, "values": {"band_gap_eV": 3.61, "gap_type": "indirect", "valence_top_at": "near k = (0.38, 0, 0)", "conduction_bottom_at": "M", "least_direct_gap_eV": 3.96, "least_direct_gap_at": "Γ", "band_gap_with_spin_orbit_eV": 2.86, "least_direct_gap_with_spin_orbit_eV": 3.01}, "ground_state": {"method": "r²SCAN+rVV10", "program": "dft", "energy_above_hull_meV_per_atom": 0, "band_gap_eV": 3.13, "band_gap_with_spin_orbit_eV": 2.44, "magnetic_order": "none"}, "run_times": {"this_property": ["HSE06 single point with band energies, 2 runs (6 atoms, 36 k-points): 7 s (bands at 2 k-points) and 9 s (bands at 4 k-points) on 16 vCPUs (AMD EPYC).", "HSE06+SOC single point with band energies (6 atoms, 36 k-points, bands at 2 k-points): 79 s on 16 vCPUs (AMD EPYC).", "Together these used 25 vCPU-minutes."]}}